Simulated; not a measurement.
{"property": "segregation of a dopant, solute or vacancy to a planar fault", "host": "AlAs", "host_structure": "zinc-blende", "fault": "antiphase boundary on (1 1 0)", "guest": "Tl on a site of Al, neutral", "series": ["Guests on sites of Al at the antiphase boundary on (1 1 0) in zinc-blende AlAs"], "definition": "A segregation energy is that of the cell with the guest at a site, less that with it at the reference, 9.1 Å from the fault's middle. A negative one means that the fault binds the guest. The two elements change places across the boundary, so that as built like atoms bond, as many of each. As the clean fault relaxed, its two sides moved 0.4 Å sideways from the ideal structure's. The record is for this charge alone, which needn't be the stable one.", "method": "r²SCAN, with plane waves and PAW, in a fixed periodic cell of 216 sites, in which the faults lie 18 Å apart and the guest 11.4 Å from its images. The learned potential PET-MAD, which knows no charge, relaxed 20 starts, with the guest or its neighbours pushed off each site. r²SCAN relaxed every atom, from each ideal site, shaken and without symmetry. The plane waves faded out smoothly about a cutoff of 390 eV, with Gaussian smearing of 0.01 eV, and energies are taken to zero width. The k-mesh was 2×2×1, shifted off Γ. The DFT code's search for lower electronic states ran on each final structure, and included magnetic ones. HSE06 and PBEsol repeated the main sites as single points on r²SCAN's structures, at 300 and 300 eV. The structures were scaled by 0.999 for PBEsol, which brings the pure host to that functional's own volume. There is no spin–orbit coupling, and no vibration or temperature. Neighbours are listed out to 3.00 Å, or to 1.22 times the nearest one's distance if that is more.", "known_errors": "No segregation energy has been checked against a measurement. Wider or longer cells moved ten guests' energies by 0.003 eV (3%) on average, and at most by 0.019. A search with about three times the starts, and harder shakes, changed one of 32 cases drawn at random by over 0.01 eV: an interstitial H, by 0.08. None of those guests had a lone pair.", "doubts": ["Some of these results are doubtful; see the notes after them."], "segregation_energy_on_the_site_nearest_the_fault's_middle_eV": {"r2SCAN": -0.643, "HSE06": -0.581, "PBEsol": -0.559}, "agreement": "The methods agree on the sign. They span 0.084, or 14% of their mean size.", "sites": [{"height_ang": -0.99, "segregation_energy_eV": {"r2SCAN": -0.643, "HSE06": -0.581, "PBEsol": -0.559}, "r2SCAN": {"without_the_guest": {"neighbours_ang": "1 As at 2.462, 2 As at 2.484, 1 Al at 2.539"}, "neighbours_ang": "1 Al at 2.575, 1 As at 2.683, 2 As at 2.699", "move_off_the_site_ang": 0.24, "gap_on_a_mesh_that_misses_the_band_edges_eV": 1.57}}, {"height_ang": -3.05, "segregation_energy_eV": {"r2SCAN": -0.099, "HSE06": -0.089, "PBEsol": -0.093}, "r2SCAN": {"without_the_guest": {"neighbours_ang": "2 As at 2.451, 1 As at 2.470, 1 As at 2.492"}, "neighbours_ang": "2 As at 2.648, 2 As at 2.671", "move_off_the_site_ang": 0.03, "gap_on_a_mesh_that_misses_the_band_edges_eV": 1.51}}, {"height_ang": -5.09, "segregation_energy_eV": {"r2SCAN": 0.013}, "r2SCAN": {"without_the_guest": {"neighbours_ang": "1 As at 2.444, 3 As at 2.457"}, "neighbours_ang": "2 As at 2.643, 2 As at 2.648", "move_off_the_site_ang": 0.02, "gap_on_a_mesh_that_misses_the_band_edges_eV": 1.55}}, {"height_ang": -7.07, "segregation_energy_eV": {"r2SCAN": -0.056}, "r2SCAN": {"without_the_guest": {"neighbours_ang": "2 As at 2.458, 2 As at 2.467"}, "neighbours_ang": "2 As at 2.648, 2 As at 2.662", "move_off_the_site_ang": 0.01, "gap_on_a_mesh_that_misses_the_band_edges_eV": 1.57}}, {"height_ang": 9.09, "role": "the reference", "stands_at_eV": 0.0, "r2SCAN": {"without_the_guest": {"neighbours_ang": "2 As at 2.453, 2 As at 2.460"}, "neighbours_ang": "4 As at 2.647", "move_off_the_site_ang": 0.0, "gap_on_a_mesh_that_misses_the_band_edges_eV": 1.57}}], "relaxation_volume_at_the_reference_from_the_cell's_pressure_r2SCAN_ang3": 12.3, "clean_fault_r2SCAN": {"energy_mJ_per_m2": 978, "expansion_along_the_normal_ang": 0.1, "volume_for_each_site_ang3": 23.02}, "perfect_crystal_r2SCAN": {"space_group": "F-43m (216)", "unstrained_cell_to_which_the_indices_refer": {"a_ang": 5.679, "b_ang": 5.679, "c_ang": 5.679, "alpha": 90.0, "beta": 90.0, "gamma": 90.0}, "bulk_modulus_at_fixed_shape_and_sites_GPa": 76, "unstrained_gap_eV": 1.81}, "structures_r2SCAN": {"about": "The atoms are those nearest the guest, in Å from it, with z along the fault's normal.", "cell_ang": [[0.0, 11.358, 0.0], [-12.047, 0.0, 0.0], [0.0, 0.0, 36.341]], "at_a_height_of_-0.99_ang": ["Tl 0.000 0.000 0.000", "Al 0.001 -1.597 2.020", "As 0.002 -1.198 -2.400", "As 2.083 1.696 -0.265", "As -2.082 1.696 -0.265", "Al -2.012 -2.542 -2.268", "Al 2.015 -2.542 -2.268", "As 0.002 -0.128 3.962", "As -2.024 2.822 1.912", "As 2.028 2.822 1.912", "Al -4.018 0.183 -0.180", "Al 4.020 0.183 -0.180", "As 2.055 -2.934 1.914", "As -2.052 -2.934 1.915", "Al 0.002 0.300 -4.300", "Al 2.020 3.180 -2.241", "Al -2.017 3.181 -2.241", "As -2.003 -4.061 -0.277", "As 2.006 -4.061 -0.277", "Al -2.022 1.270 3.860", "Al 2.025 1.270 3.860"], "at_the_reference": ["Tl 0.000 0.000 0.000", "As 0.000 1.528 -2.160", "As 0.000 1.527 2.161", "As 2.153 -1.540 0.001", "As -2.153 -1.540 0.001", "Al -4.039 -0.002 0.001", "Al 4.040 -0.002 0.001", "Al 0.000 -0.006 -4.050", "Al 0.000 -0.006 4.052", "Al -2.030 2.872 -2.043", "Al 2.031 2.871 -2.043", "Al 2.031 2.871 2.045", "Al -2.030 2.872 2.046", "Al 2.029 -2.879 -2.042", "Al -2.028 -2.879 -2.042", "Al 2.029 -2.879 2.043", "Al -2.028 -2.879 2.044"]}, "notes_on_the_results": {"doubts": ["The two farthest sites differ by 0.056 eV, or 9% of the largest energy near the fault, so the reference is that uncertain."]}, "run_times": ["r²SCAN relaxation of the perfect crystal, in the DFT code (2 atoms): 7 s on 8 vCPUs (AMD EPYC).", "a search of a boundary's structures on the learned potential PET-MAD (36 atoms): 32 s on 16 vCPUs (AMD EPYC).", "r²SCAN relaxation of a fault, with single points of it and of the perfect crystal, in the DFT code (36 atoms): 266 s on 16 vCPUs (AMD EPYC).", "a search of a guest's sites and forms on the learned potential PET-MAD (216 atoms): 153 s on 16 vCPUs (AMD EPYC).", "r²SCAN runs of the wide cell without a guest, in the DFT code, 2 runs (216 atoms): 45 to 139 s each on 16 vCPUs (AMD EPYC, AMD EPYC 9755).", "r²SCAN relaxation and single point of a guest at one site, in the DFT code, 5 runs (216 atoms): 395 to 870 s each on 16 vCPUs (AMD EPYC, Intel Xeon).", "HSE06 single points on r²SCAN's structures, in the DFT code (216 atoms): 62 s on one H100.", "PBEsol search for the perfect crystal's volume, in the DFT code (2 atoms): 4 s on 8 vCPUs (AMD EPYC).", "PBEsol single points on r²SCAN's structures, in the DFT code, 3 runs (216 atoms): 216 to 346 s each on 16 vCPUs (AMD EPYC 9755, Intel Xeon 6975P-C)."]}